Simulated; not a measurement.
{"material": "Pmmn Cu₃Sn(100) on P6₃/mmc WSe₂(0001)", "family": "metals on semiconductors and insulators", "design": {"substrate": "WSe2", "film": "Cu3Sn", "fit": 1}, "method": "One abrupt interface between two stoichiometric slabs in vacuum, at 0 K, with the film strained to the substrate. Indices are on the axes of each space group's standard setting. Each crystal was relaxed beforehand in r²SCAN+rVV10 in VASP. The learned potential PET-MAD ranked its faces and endings, and with D3 chose the arrangement, and but for magnetic metals and some other magnets set the film's thinning and inner displacements and each slab's far face, which DFT holds as they are. r²SCAN+rVV10 in our DFT code (PAW, 480 eV, dipole correction) relaxed up to 6 Å on each side of the interface, and the same atoms of each slab alone, for up to three pairs of endings. The values are those of the pair with the highest work of separation less the cost of its two cuts, which is the potential's less what the bare slabs gain in DFT. Band edges are those of the unstrained bulk crystals in HSE06, plus any spin–orbit shift from r²SCAN in VASP, lined up by the atoms' potentials in each slab's middle, and followed to the interface along any field there.", "check_against_measurements": {"summary": "The barriers were compared with published measurements on 249 pairs, whatever face was measured and with a pair's two barriers related by its measured gap, and were 0.45 eV off for electrons and 0.53 for holes (root mean square), with the largest misses on wide gaps. Their differences between two substrates under one metal beat predicting none, though for electrons only narrowly without the gaps of over 5 eV, but those between two metals on one substrate didn't: they were 0.44 eV off against 0.38, though 70% of those measured at 0.2 eV or more had the right sign. The works were compared with those of 62 pairs, mostly from liquid drops on ceramics or glass and then raised by 28% (the median by which the solid metals' calculated surface energies exceed their liquids' measured surface tensions), and were 0.76 J/m² too high on average, most of all on nitrides, SiC and diamond, and their differences were worse than predicting none (1.04 against 0.54 J/m²). The dipole is unchecked. Where two metals' barriers were calculated to differ by 0.65 eV or more, the measured difference was typically a third of that, so a ranking of metals is the calculation's, and may not hold in real contacts. The 25 electron barriers that were calculated at 0.6 eV or less, with 1.5 eV or more for holes, were 0.5 eV too low on average. About a fifth of the library was added after this comparison: most of its magnets, ordered alloys and semimetals, every crystal of over 24 atoms, and those with Pr, Nd or a noble gas. Eleven electron barriers with those metals, seven of them Cr's, were then 0.77 eV off, or 0.43 without Cr on BN, which was 2.2 eV too low. Three more were stopped unfinished.", "properties": {"electron barrier": {"bar": "missed, with an error in a change of substrate of 0.63 eV, against a bar of 0.40 and 1.31 for predicting no change", "least_change_taken_as_resolved": "0.65 eV"}, "hole barrier": {"bar": "missed, with an error in a change of substrate of 0.80 eV, against a bar of 0.40 and 1.71 for predicting no change", "least_change_taken_as_resolved": "0.8 eV"}}, "failed": {"a barrier's change between two metals on one substrate": "an error of 0.44 eV, against a bar of 0.40 and 0.38 for predicting no change", "work of separation": "an error in a change of 1.04 J/m², against a bar of 0.45 and 0.54 for predicting no change"}}, "known_limit": "Against measurements of liquid metals on crystals with a gap, this method's works of separation did worse than predicting no change. They are those of ideal, clean faces, and can be many times the measured ones, above all on diamond, SiC and nitrides.", "warnings": ["Nothing tests how far the two crystals would react in time, or whether this interface could be grown. Other faces, endings or oxygen contents can give very different values."], "substrate": {"formula": "WSe2", "space_group": "P6_3/mmc", "lattice_lengths_A": [3.299, 3.299, 13.083], "face": "(0001)", "cells_in_the_ending": 1, "outer_planes_before_relaxing": "Se, W at 1.7 Å", "on_the_relaxed_bare_face": "each element's outermost atom lies at a depth of 0.0 Å for Se and 1.7 Å for W", "hse06_gap_eV": 1.42, "r2scan_rvv10_gap_without_spin_orbit_coupling_eV": 1.12, "spin_orbit_coupling_included": true, "bare_ionisation_energy_eV": 5.12, "bare_electron_affinity_eV": 3.7}, "film": {"formula": "Cu3Sn", "space_group": "Pmmn", "lattice_lengths_A": [4.282, 5.459, 4.757], "face": "(100)", "cells_in_the_ending": 1, "outer_planes_before_relaxing": "Cu₃Sn, Cu₃Sn at 2.1 Å", "on_the_relaxed_bare_face": "each element's outermost atom lies at a depth of 0.0 Å for Sn and 0.3 Å for Cu", "note": "The lattice lengths are the unstrained crystal's, and the bare levels the strained film's.", "bare_work_function_eV": 4.68}, "fit": "2 cells of Cu₃Sn(100) on 6 of WSe₂(0001), with [010] along [1-100], in 56.6 Å² and 120 atoms; the film is strained by +4.7% and +4.0% in the plane and −3.6% along its normal", "values": {"electron_barrier_eV": 0.48, "hole_barrier_eV": 0.93, "work_of_separation_J_per_m2": 0.41, "shortest_distance_across_A": 2.72, "interface_dipole_eV": 0.49}, "standard_errors": {}, "definitions": {"electron_barrier_eV": "The substrate's conduction edge less the Fermi level.", "hole_barrier_eV": "The Fermi level less the substrate's valence edge.", "work_of_separation_J_per_m2": "The energy to part the interface into two relaxed slabs, with the film still strained.", "shortest_distance_across_A": "The shortest distance between an atom of the substrate and one of the film.", "interface_dipole_eV": "How far joining raises the film's levels against the substrate's, from where a common vacuum level puts them."}, "search": ["the learned potential PET-MAD, with D3's dispersion, relaxed 32 placings, and has a work of separation of 0.79 J/m² for this one", "WSe₂ ends, before relaxing and in one cell of its face, in Se, W at 1.7 Å", "Cu₃Sn ends, before relaxing and in one cell of its face, in Cu₃Sn, Cu₃Sn at 2.1 Å"], "other_endings": [], "bonding": "shortest distance across 2.72 Å (Cu–Se, the film's atom first); contacts within 1.17 times their covalent radii and 0.7 Å of both atoms' shortest: Cu–Se 7.1 per nm² at 2.72–2.77 Å", "structure": {"cell_A": [[0.0, 5.715, 0.0], [-9.898, 0.0, 0.0], [0.0, 0.0, 50.4]], "symbols": "Se W Se Se W Se Se W Se Se W Se Se W Se Se W Se Se W Se Se W Se Se W Se Se W Se Se W Se Se W Se Se W Se Se W Se Se W Se Se W Se Se W Se Se W Se Se W Se Se W Se Se W Se Se W Se Se W Se Se W Se Cu Cu Cu Sn Cu Cu Cu Sn Cu Cu Cu Sn Cu Cu Cu Sn Cu Cu Cu Sn Cu Cu Cu Sn Cu Cu Cu Sn Cu Cu Cu Sn Cu Cu Cu Sn Cu Cu Cu Sn Cu Cu Cu Sn Cu Cu Cu Sn", "substrate_atoms": 72, "positions_from_the_learned_potential_A": [[-4.94, 0.95, 7.11], [-6.59, 1.9, 8.77], [-4.95, 0.95, 10.43], [-6.6, 1.9, 13.75], [-4.95, 0.95, 15.42], [-6.6, 1.9, 17.08], [-4.95, 0.95, 20.29], [-6.6, 1.9, 21.96], [-4.95, 0.95, 23.62], [-6.62, 1.91, 26.92], [-4.98, 0.96, 28.6], [-6.6, 1.92, 30.27], [-6.59, 3.8, 7.11], [-8.24, 4.76, 8.77], [-6.59, 3.8, 10.43], [-8.25, 4.76, 13.75], [-6.6, 3.81, 15.42], [-8.25, 4.76, 17.08], [-6.6, 3.81, 20.29], [-8.25, 4.76, 21.96], [-6.6, 3.81, 23.62], [-8.28, 4.79, 26.93], [-6.63, 3.82, 28.59], [-8.27, 4.79, 30.21], [-1.64, 0.95, 7.11], [-3.3, 1.9, 8.77], [-1.65, 0.95, 10.43], [-3.3, 1.9, 13.75], [-1.65, 0.95, 15.42], [-3.3, 1.9, 17.08], [-1.65, 0.95, 20.29], [-3.3, 1.9, 21.96], [-1.65, 0.95, 23.62], [-3.32, 1.92, 26.94], [-1.67, 0.96, 28.6], [-3.32, 1.87, 30.25], [-3.29, 3.8, 7.11], [-4.95, 4.76, 8.77], [-3.3, 3.8, 10.43], [-4.95, 4.76, 13.75], [-3.3, 3.81, 15.42], [-4.95, 4.76, 17.08], [-3.3, 3.81, 20.29], [-4.95, 4.76, 21.96], [-3.3, 3.81, 23.62], [-4.96, 4.77, 26.94], [-3.33, 3.82, 28.63], [-5.01, 4.78, 30.26], [-8.24, 0.95, 7.11], [-9.89, 1.9, 8.77], [-8.24, 0.95, 10.43], [-0.0, 1.9, 13.75], [-8.25, 0.95, 15.42], [-0.0, 1.9, 17.08], [-8.25, 0.95, 20.29], [-0.0, 1.9, 21.96], [-8.25, 0.95, 23.62], [-0.03, 1.92, 26.93], [-8.28, 0.99, 28.6], [-0.05, 1.92, 30.26], [-9.89, 3.8, 7.11], [-1.65, 4.76, 8.77], [-9.89, 3.8, 10.43], [-1.65, 4.76, 13.75], [-0.0, 3.81, 15.42], [-1.65, 4.76, 17.08], [-0.0, 3.81, 20.29], [-1.65, 4.76, 21.96], [-0.0, 3.81, 23.62], [-1.69, 4.76, 26.94], [-0.03, 3.82, 28.6], [-1.65, 4.79, 30.27], [-6.35, 3.54, 42.93], [-4.36, 5.14, 42.99], [-4.36, 1.94, 42.99], [-6.81, 0.68, 43.29], [-3.51, 0.68, 40.98], [-5.88, 5.05, 41.0], [-5.89, 2.02, 41.0], [-3.41, 3.54, 41.08], [-6.49, 3.54, 39.0], [-4.32, 5.01, 38.98], [-4.33, 2.06, 38.98], [-6.78, 0.68, 38.91], [-3.66, 0.7, 36.94], [-5.83, 4.9, 36.93], [-5.83, 2.19, 36.93], [-3.37, 3.54, 36.89], [-6.39, 3.56, 34.87], [-4.34, 5.11, 34.91], [-4.37, 2.01, 34.9], [-6.8, 0.67, 34.86], [-3.67, 0.74, 32.85], [-5.75, 4.93, 32.82], [-5.88, 2.13, 32.81], [-3.36, 3.55, 32.99], [-1.4, 3.54, 42.93], [-9.31, 5.14, 42.99], [-9.31, 1.94, 42.99], [-1.86, 0.68, 43.29], [-8.46, 0.68, 40.98], [-0.93, 5.05, 41.0], [-0.94, 2.02, 41.0], [-8.36, 3.54, 41.08], [-1.55, 3.54, 39.0], [-9.27, 5.01, 38.98], [-9.28, 2.06, 38.98], [-1.83, 0.68, 38.91], [-8.63, 0.66, 36.94], [-0.9, 4.89, 36.92], [-0.9, 2.17, 36.93], [-8.32, 3.53, 36.9], [-1.47, 3.51, 34.88], [-9.31, 5.03, 34.9], [-9.29, 2.0, 34.93], [-1.84, 0.69, 34.83], [-8.65, 0.65, 32.92], [-0.91, 4.89, 32.81], [-0.78, 2.16, 32.81], [-8.28, 3.53, 32.98]], "relaxed_positions_A": [[-4.94, 0.95, 7.11], [-6.59, 1.9, 8.77], [-4.95, 0.95, 10.43], [-6.6, 1.9, 13.75], [-4.95, 0.95, 15.42], [-6.6, 1.9, 17.08], [-4.95, 0.95, 20.29], [-6.6, 1.9, 21.96], [-4.95, 0.95, 23.62], [-6.62, 1.94, 26.85], [-4.98, 0.97, 28.51], [-6.59, 1.93, 30.21], [-6.59, 3.8, 7.11], [-8.24, 4.76, 8.77], [-6.59, 3.8, 10.43], [-8.25, 4.76, 13.75], [-6.6, 3.81, 15.42], [-8.25, 4.76, 17.08], [-6.6, 3.81, 20.29], [-8.25, 4.76, 21.96], [-6.6, 3.81, 23.62], [-8.27, 4.8, 26.86], [-6.62, 3.83, 28.52], [-8.27, 4.8, 30.17], [-1.64, 0.95, 7.11], [-3.3, 1.9, 8.77], [-1.65, 0.95, 10.43], [-3.3, 1.9, 13.75], [-1.65, 0.95, 15.42], [-3.3, 1.9, 17.08], [-1.65, 0.95, 20.29], [-3.3, 1.9, 21.96], [-1.65, 0.95, 23.62], [-3.32, 1.94, 26.87], [-1.66, 0.97, 28.52], [-3.32, 1.89, 30.19], [-3.29, 3.8, 7.11], [-4.95, 4.76, 8.77], [-3.3, 3.8, 10.43], [-4.95, 4.76, 13.75], [-3.3, 3.81, 15.42], [-4.95, 4.76, 17.08], [-3.3, 3.81, 20.29], [-4.95, 4.76, 21.96], [-3.3, 3.81, 23.62], [-4.96, 4.78, 26.86], [-3.32, 3.84, 28.55], [-5.01, 4.8, 30.22], [-8.24, 0.95, 7.11], [-9.89, 1.9, 8.77], [-8.24, 0.95, 10.43], [0.0, 1.9, 13.75], [-8.25, 0.95, 15.42], [0.0, 1.9, 17.08], [-8.25, 0.95, 20.29], [0.0, 1.9, 21.96], [-8.25, 0.95, 23.62], [-0.02, 1.94, 26.85], [-8.27, 1.0, 28.52], [-0.05, 1.94, 30.21], [-9.89, 3.8, 7.11], [-1.65, 4.76, 8.77], [-9.89, 3.8, 10.43], [-1.65, 4.76, 13.75], [0.0, 3.81, 15.42], [-1.65, 4.76, 17.08], [0.0, 3.81, 20.29], [-1.65, 4.76, 21.96], [0.0, 3.81, 23.62], [-1.68, 4.78, 26.86], [-0.03, 3.84, 28.52], [-1.64, 4.81, 30.22], [-6.36, 3.52, 42.97], [-4.37, 5.13, 43.03], [-4.37, 1.92, 43.03], [-6.82, 0.67, 43.33], [-3.52, 0.67, 41.02], [-5.89, 5.04, 41.04], [-5.9, 2.01, 41.04], [-3.42, 3.52, 41.12], [-6.5, 3.52, 39.05], [-4.33, 5.0, 39.02], [-4.34, 2.05, 39.02], [-6.79, 0.67, 38.95], [-3.68, 0.68, 36.98], [-5.82, 4.88, 36.98], [-5.81, 2.18, 36.97], [-3.37, 3.53, 36.94], [-6.42, 3.54, 34.92], [-4.35, 5.06, 34.95], [-4.37, 2.01, 34.93], [-6.79, 0.66, 34.89], [-3.67, 0.69, 32.93], [-5.73, 4.88, 32.84], [-5.84, 2.14, 32.83], [-3.34, 3.51, 33.01], [-1.41, 3.52, 42.97], [-9.32, 5.13, 43.03], [-9.32, 1.92, 43.03], [-1.87, 0.67, 43.33], [-8.47, 0.67, 41.02], [-0.94, 5.04, 41.04], [-0.95, 2.01, 41.04], [-8.37, 3.52, 41.12], [-1.55, 3.52, 39.05], [-9.28, 5.0, 39.02], [-9.29, 2.05, 39.02], [-1.84, 0.67, 38.95], [-8.63, 0.65, 36.97], [-0.86, 4.86, 36.98], [-0.87, 2.16, 36.98], [-8.31, 3.51, 36.96], [-1.48, 3.51, 34.95], [-9.3, 4.99, 34.94], [-9.29, 2.02, 34.96], [-1.82, 0.66, 34.89], [-8.71, 0.63, 32.98], [-0.92, 4.87, 32.84], [-0.82, 2.18, 32.85], [-8.28, 3.52, 32.95]], "largest_force_eV_per_A": 0.037}, "run_times": ["structure search with the learned potential PET-MAD and D3 (120 atoms): 148 s on 16 vCPUs (AMD EPYC).", "r²SCAN+rVV10 potentials and edges of a bulk crystal in our DFT code (6 atoms): 6 s on 16 vCPUs (AMD EPYC).", "HSE06 band edges of a bulk crystal in our DFT code (6 atoms): 15 s on 16 vCPUs (AMD EPYC).", "r²SCAN+rVV10 relaxation of a slab in our DFT code, 3 runs (48 to 120 atoms): 61 to 732 s each on 16 vCPUs (AMD EPYC).", "r²SCAN+rVV10 single point of a slab in our DFT code, 3 runs (48 to 120 atoms): 94 to 624 s each on 16 vCPUs (AMD EPYC, Intel Xeon)."]}